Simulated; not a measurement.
{"formula": "Ba2YB18", "space_group": "P4/mmm", "property": "Bader charges", "method": {"name": "r²SCAN, with Bader's analysis of the density", "program": "our DFT code", "known_error": "In our tests on over 100 crystals, our DFT code's and VASP's mean charges of an element differed by 0.01 e in the median, and by about 0.3 e at most, in perchlorates, where our DFT code's match a calculation with all the electrons."}, "notes": ["Sites are numbered by element in the order of the structure's list, and are given only where an element's atoms differ by 0.05 e or more.", "A Bader charge is not an oxidation state: in a salt it's usually smaller, and in an alloy it also counts how the atoms share the space.", "Our own script averages the atoms' charges, and gives any maximum of the density on a bond between two like atoms of a non-metal or metalloid to those atoms.", "Electrons between the atoms, as in an electride, count as an atom's unless the density has a maximum there."], "values": {"mean_charges_e": {"Ba": 1.4, "Y": 1.99, "B": -0.27}, "charges_of_unlike_sites_e": {"B1": -0.36, "B2": -0.2, "B3": -0.23, "B4": -0.24, "B5": -0.28}, "mean_basin_volumes_Å3": {"Ba": 21.5, "Y": 15.6, "B": 9.1}}, "structure": {"cell": {"a": 4.202, "c": 12.618}, "sites": [["Ba", "2g", 0, 0, 0.332], ["Y", "1a", 0, 0, 0], ["B", "2h", 0.5, 0.5, 0.0646], ["B", "2h", 0.5, 0.5, 0.2617], ["B", "2h", 0.5, 0.5, 0.4005], ["B", "4o", 0.2039, 0.5, 0.5], ["B", "8t", 0.202, 0.5, 0.1612]], "relaxed_in": "r²SCAN", "starting_structure": "a guess, made by putting other elements into another crystal's structure, and relaxing or resizing it with learned potentials"}, "ground_state": {"method": "r²SCAN", "program": "our DFT code", "energy_above_hull_meV_per_atom": 0, "magnetic_order": "none"}, "run_times": {"this_property": ["Our DFT code, r²SCAN single point with Bader charges (21 atoms, 392 k-points): 11 s on 16 vCPUs (AMD EPYC)."]}}